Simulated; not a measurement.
{"material": "amorphous Si₆₂Al₃₈ oxynitride with 18% N", "family": "silicate, aluminate and oxynitride glasses", "design": {"Al": 38, "Mg": 0, "Sr": 0, "La": 0, "Y": 0, "Sc": 0, "Ta": 0, "Ti": 0, "nitrogen": 18}, "nominal_atomic_percent": {"Si": 23.3, "Al": 14.28, "O": 51.18, "N": 11.23}, "method": "One small cell of this glass, which a learned potential quenched from the melt. r²SCAN in the DFT code relaxed the atoms without spin, in a cell whose volume the potential had set, and HSE06 was run on the result. A gap lies between a cell's highest filled and lowest empty levels at Γ, so tail and defect states count. The formation energy is from the elements' crystals and O₂ and N₂ molecules, with no correction. The quench is many orders of magnitude faster than any real melt's, and the glass has no hydrogen or pores, so a deposited film may be denser or lighter. This composition may crystallise, unmix or lose nitrogen when it is really melted.", "check_against_measurements": "None of these values has been checked against measurements.", "atoms_in_the_cell": {"Al": 13, "N": 9, "O": 42, "Si": 18}, "shows_crystalline_order": false, "formation_energy_ev_per_atom": -2.607, "r2scan_gap_ev": 3.818, "hse06_gap_ev": 4.769, "relaxation": {"converged": true, "steps": 7, "energy_change_ev": -0.079, "largest_force_left_ev_per_angstrom": 0.03}, "structure_from_the_learned_potential": {"cubic_cell_side_angstrom": 10.148, "positions_angstrom": {"Al": [[4.891, 7.929, 6.829], [7.626, 7.969, 5.335], [5.778, 2.973, 8.126], [3.412, 5.314, 5.948], [6.257, 10.126, 7.556], [0.262, 2.466, 9.932], [0.277, 8.603, 3.859], [5.932, 3.144, 5.407], [7.724, 4.922, 6.059], [2.678, 2.62, 8.477], [3.474, 2.328, 4.384], [5.756, 6.072, 3.849], [0.391, 0.014, 1.13]], "N": [[4.187, 6.641, 4.882], [4.202, 8.824, 2.994], [8.099, 6.339, 0.451], [9.268, 3.872, 6.188], [2.431, 2.233, 2.881], [7.092, 9.808, 9.211], [7.529, 2.159, 4.78], [6.706, 7.623, 3.827], [0.405, 6.266, 0.524]], "O": [[9.805, 5.455, 8.231], [6.41, 2.727, 9.665], [0.21, 1.805, 1.526], [6.469, 4.036, 6.976], [5.176, 1.968, 4.102], [9.235, 9.026, 7.901], [2.155, 2.474, 0.039], [6.333, 8.205, 1.171], [9.292, 8.87, 5.264], [0.067, 2.338, 4.245], [4.425, 3.01, 1.201], [1.762, 5.017, 6.515], [4.031, 3.702, 5.439], [2.617, 1.124, 5.245], [5.201, 0.589, 0.588], [5.733, 5.764, 2.094], [6.812, 2.236, 2.032], [5.738, 1.573, 7.076], [5.566, 5.956, 9.654], [1.0, 3.14, 8.153], [2.009, 9.584, 1.115], [6.427, 8.858, 6.318], [0.403, 0.025, 3.045], [9.408, 1.111, 6.446], [7.919, 6.579, 6.253], [9.328, 3.777, 10.137], [1.291, 9.558, 6.731], [4.246, 6.271, 7.425], [9.568, 7.6, 2.752], [9.349, 8.851, 0.532], [9.817, 0.766, 9.596], [2.843, 5.799, 9.595], [2.273, 4.545, 1.622], [4.167, 8.487, 0.264], [2.592, 7.115, 1.779], [4.979, 9.041, 8.29], [4.111, 3.827, 8.464], [6.543, 4.717, 4.645], [3.06, 1.074, 7.802], [1.85, 8.117, 4.304], [6.721, 10.122, 3.114], [3.677, 9.009, 5.957]], "Si": [[2.844, 3.037, 1.462], [9.36, 7.269, 1.21], [8.735, 9.679, 9.298], [2.699, 0.178, 6.509], [0.847, 1.656, 3.045], [2.024, 5.941, 0.858], [6.427, 6.455, 0.837], [9.072, 2.372, 5.407], [6.666, 1.544, 3.496], [4.232, 5.489, 8.877], [5.739, 2.117, 0.824], [0.397, 4.407, 7.183], [9.857, 9.731, 6.591], [5.965, 8.711, 2.84], [9.371, 5.334, 9.808], [5.532, 9.311, 9.944], [3.44, 8.099, 4.405], [3.209, 8.612, 1.532]]}}, "structure_relaxed_by_dft": {"cubic_cell_side_angstrom": 10.148, "positions_angstrom": {"Al": [[4.879, 7.898, 6.789], [7.641, 7.949, 5.345], [5.802, 2.932, 8.095], [3.401, 5.342, 5.958], [6.27, 10.08, 7.542], [0.243, 2.466, 9.947], [0.288, 8.6, 3.866], [5.925, 3.196, 5.343], [7.731, 4.93, 6.061], [2.668, 2.625, 8.49], [3.467, 2.348, 4.373], [5.786, 6.092, 3.845], [0.387, 0.015, 1.145]], "N": [[4.244, 6.707, 4.953], [4.222, 8.801, 2.991], [8.104, 6.327, 0.465], [9.255, 3.864, 6.199], [2.421, 2.219, 2.876], [7.09, 9.808, 9.212], [7.516, 2.179, 4.76], [6.763, 7.622, 3.806], [0.412, 6.269, 0.529]], "O": [[9.803, 5.445, 8.241], [6.419, 2.764, 9.658], [0.189, 1.797, 1.546], [6.464, 4.007, 6.94], [5.166, 1.997, 4.08], [9.229, 9.032, 7.905], [2.131, 2.475, 0.048], [6.329, 8.206, 1.157], [9.313, 8.836, 5.281], [0.075, 2.349, 4.259], [4.412, 3.03, 1.189], [1.754, 5.009, 6.513], [4.036, 3.753, 5.392], [2.602, 1.174, 5.268], [5.17, 0.616, 0.538], [5.708, 5.782, 2.097], [6.786, 2.256, 2.017], [5.746, 1.521, 7.092], [5.577, 5.943, 9.658], [0.983, 3.131, 8.155], [1.991, 9.554, 1.146], [6.422, 8.832, 6.299], [0.392, 0.03, 3.069], [9.369, 1.092, 6.424], [7.92, 6.579, 6.296], [9.329, 3.786, 0.031], [1.295, 9.575, 6.712], [4.252, 6.235, 7.439], [9.596, 7.588, 2.754], [9.338, 8.85, 0.543], [9.829, 0.758, 9.608], [2.852, 5.757, 9.613], [2.241, 4.532, 1.64], [4.153, 8.488, 0.256], [2.622, 7.089, 1.787], [4.99, 9.007, 8.28], [4.125, 3.798, 8.459], [6.575, 4.745, 4.627], [3.048, 1.074, 7.825], [1.873, 8.119, 4.288], [6.706, 10.137, 3.084], [3.683, 9.055, 5.953]], "Si": [[2.829, 3.032, 1.464], [9.369, 7.263, 1.218], [8.73, 9.681, 9.307], [2.697, 0.208, 6.511], [0.833, 1.66, 3.059], [2.027, 5.931, 0.866], [6.422, 6.454, 0.843], [9.056, 2.376, 5.398], [6.654, 1.556, 3.476], [4.24, 5.46, 8.889], [5.733, 2.138, 0.8], [0.387, 4.4, 7.188], [9.857, 9.719, 6.592], [5.992, 8.708, 2.837], [9.381, 5.333, 9.816], [5.513, 9.319, 9.925], [3.46, 8.131, 4.418], [3.214, 8.592, 1.544]]}}, "run_times": ["a learned potential's quench at 7 K/ps in LAMMPS, 4 melts to a run, 4 runs (399 to 402 atoms): 4,733 to 5,206 s each on 4 vCPUs (AMD EPYC).", "a learned potential's quench of 6 small cells in LAMMPS (80 atoms): 281 s on 4 vCPUs (AMD EPYC).", "r²SCAN relaxation, 6 runs (77 to 82 atoms): 11 to 20 s each on 16 vCPUs (AMD EPYC).", "r²SCAN single point, 6 runs (77 to 82 atoms): 5 to 7 s each on 16 vCPUs (AMD EPYC).", "HSE06 single point, 6 runs (77 to 82 atoms): 11 to 15 s each on 16 vCPUs (AMD EPYC)."]}